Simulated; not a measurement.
{"property": "local vibrational modes of a defect", "host": "zinc-blende ZnSe", "formula": "ZnSe", "defect": "Li on a site of Zn paired with a vacancy of Se", "symbol": "Li_Zn–v_Se", "charge": "+1", "space_group_of_the_host": "F-43m", "series": ["Local modes of Li on a site of Zn paired with another defect, in zinc-blende ZnSe", "Local modes of Li_Zn–v_Se in zinc-blende ZnSe, by charge", "Local modes of Li_Zn–v_Se(+1) across hosts"], "method": "Every value is calculated by DFT, and not measured, in the plane-wave PAW program VASP 6.6.1, and is in the meta-GGA r²SCAN unless it's under another method's name. The cell has 64 sites, on the lattice of r²SCAN in our DFT code, with a shifted 2×2×2 k-mesh, a cutoff of 500 eV and the PAW files Li_sv_GW, Se_GW and Zn_GW. Its charge has a uniform background, and its forces no correction for that. Each run began with a rough one in PBEsol, from neutral atoms, whose mismatch in charge can set off a BRMIX warning there. The form and spin that it starts from were the lowest at this charge in HSE06, in a search of many sites, shapes and spins in our DFT code, on an earlier build, in which this charge is stable for some Fermi levels. That leaves out states whose carrier spreads into the host's bands. Such a search misses a lower form in about 4% of cases. r²SCAN relaxed that start, and moved the light atom (Li#1) by ±0.02 Å along three axes. The other force constants began as the perfect supercell's in r²SCAN, with guessed springs for new bonds. Those that a local mode needs were then calculated, by further moves along it, until at least 95% of it lay along calculated moves. That analysis is by our own code. To compare methods, r²SCAN, the screened hybrid HSE06 and the GGAs PBEsol and RPBE were each set to relax the defect in a cell of 64 sites with one k-point, and to move it there along the highest of those modes, up to three (only the highest of a degenerate set), allowing for a small change in their shape. All keep that one lattice. Each method's own would change its values. There is no dispersion term, spin–orbit coupling, temperature or zero-point expansion of the lattice.", "lab_check": "For modes of heavier atoms, r²SCAN passed a check against 45 measured lines in semiconductors, with none in an oxide. It found no mode for one. Its harmonic values of the rest were 2.0% off on average and 9% at worst, and its changes between defects in one host were 8% off, with the right sign in 269 of the 270 that were over 3%. HSE06 was about 2% off, and PBEsol and RPBE 3 to 4% too low. Over both H and heavier atoms, 45 isotope shifts were 4.6% off. Most of the measured lines were read in abstracts, reviews and tables, and no mode in a gap of the host's bands was among them.", "known_error": "No larger cell was tried in this host. In silicon, a cell of this size with this k-mesh mostly gave wavenumbers up to 3% lower than one of 216 sites, and another structure for H beside Pt or Ag. Harder PAW files at 950 eV changed 115 defects' modes by 0.5% on average and 7% at most. Moving every atom changed three defects' by at most 0.2%. A mode near a band's edge can count as local in one cell and not in another, and one can be missed if it's weakly localised, above all in a gap, or if it lies mostly on a displaced neighbour. Under 1,000 cm⁻¹ HSE06's values, which come from its forces, are now and then rough. ", "definitions": "A local mode here lies outside the perfect crystal's phonon bands (over 1% above their top, or in a gap and 2.5% clear of them), and has at least 30% of its kinetic energy on the light atoms and their neighbours. The defect's other atoms may have modes of their own, which are given apart, and only where they were calculated and lie over 2% above the bands. The point group is that of the atoms within about 3 Å of the defect, to 0.05 Å. Modes that it makes degenerate are given as one, at their mean, since the cell's shape and its k-points can split them, and can lower the point group too. Wavenumbers are harmonic unless they're called anharmonic, and are for each element's commonest isotope. Whether a mode shows in infrared absorption or Raman scattering isn't calculated. A light atom's force constants and own wavenumbers are with every other atom held, along its three principal axes, and aren't lines of a spectrum. Its quartiles are those of the wavenumbers among which its kinetic energy along that axis is shared once all atoms move. Inside the host's bands these are rough, since they rest mostly on the perfect crystal's force constants, and are no sharp lines. A small v is a vacancy.", "notes": ["In the search r²SCAN preferred a somewhat different structure, so in r²SCAN this one may be metastable."], "structure_in_r²SCAN": {"shape": "One Li lies on a 4-fold site of Zn, with 3 Se at 2.42 Å. A 4-fold site of Se is empty, 2.65 Å from the Li.", "point_group": "C3v", "atoms_Å": {"Li#1": "0.000 0.000 0.000", "Se#2": "-1.568 1.301 -1.301", "Se#3": "1.301 1.301 1.568", "Se#4": "1.302 -1.568 -1.301", "Zn#5": "0.259 -3.292 3.292", "Zn#6": "-3.291 -3.290 -0.258", "Zn#7": "-3.291 0.258 3.291"}, "largest_force_left_eV/Å": 0.005}, "electrons_in_r²SCAN": {"net_spin_μB": 0, "least_gap_within_one_spin_at_the_k_point_eV": 2.78, "energies_of_other_net_spins_above_it_unrelaxed_with_64_sites_and_one_k_point_eV": {"2 μB": 2.71}}, "top_of_the_host's_phonon_bands_in_r²SCAN": "248 cm⁻¹, from the force constants of a perfect cell of 216 sites. Those lack the long-range field of the longest longitudinal optical waves, which may lie higher, or in a gap. Without that field a gap among the optical bands can also close, and a mode in it then isn't listed.", "local_modes": [{"r²SCAN_wavenumber_cm⁻¹": 435, "degeneracy": 2, "split_in_this_cell_into_cm⁻¹": [435, 434], "lies": "75% above the host's phonon bands", "shares_of_its_kinetic_energy": {"Li#1": 0.94}, "isotopes_in_r²SCAN": [{"change": "⁶Li in place of ⁷Li at Li#1", "wavenumber_cm⁻¹": 467, "shift_cm⁻¹": 32.7}], "by_method_with_64_sites_and_one_k_point_cm⁻¹": {"r²SCAN": 436, "HSE06": 433, "PBEsol": 427, "RPBE": 438}, "methods'_range_as_%_of_their_mean": 2.5}], "light_atoms_in_r²SCAN": [{"atom": "Li#1", "neighbours_Å": {"Se#2": 2.417, "Se#3": 2.418, "Se#4": 2.418}, "principal_axes": [{"axis": "0.82 -0.45 0.37", "force_constant_eV/Å²": 4.61, "own_wavenumber_cm⁻¹": 423, "quartiles_cm⁻¹": [440, 440, 440]}, {"axis": "0.04 0.68 0.73", "force_constant_eV/Å²": 4.59, "own_wavenumber_cm⁻¹": 422, "quartiles_cm⁻¹": [430, 430, 430]}, {"axis": "0.58 0.58 -0.58", "force_constant_eV/Å²": 0.95, "own_wavenumber_cm⁻¹": 192, "quartiles_cm⁻¹": [160, 210, 220]}]}], "bonds_by_method_with_64_sites_and_one_k_point_Å": {"mean from Li#1 to Se#2, Se#3 and Se#4": {"r²SCAN": 2.421, "HSE06": 2.396, "PBEsol": 2.423, "RPBE": 2.396}}, "host_crystal": {"primitive_cell_Å": ["2.8333 -2.8333 0.0000", "-2.8333 0.0000 -2.8333", "2.8333 2.8333 0.0000"], "supercell_matrices": {"64 sites": [[-2, 0, 2], [-2, 0, -2], [-2, -4, -2]]}}, "run_times": ["r²SCAN relaxation, force constants and local modes, in VASP, in the small cell, on a 2×2×2 k-mesh (63 atoms): 3,571 s on 32 vCPUs (AMD EPYC).", "r²SCAN relaxation and displacements, in VASP, in the small cell (63 atoms): 1,382 s on 16 vCPUs (AMD EPYC).", "HSE06 relaxation and displacements, in VASP, in the small cell (63 atoms): 4,139 s on 32 vCPUs (AMD EPYC).", "PBEsol relaxation and displacements, in VASP, in the small cell (63 atoms): 432 s on 16 vCPUs (AMD EPYC).", "RPBE relaxation and displacements, in VASP, in the small cell (63 atoms): 528 s on 16 vCPUs (AMD EPYC).", "r²SCAN single point at another spin, in VASP, in the small cell (63 atoms): 152 s on 32 vCPUs (Intel Xeon)."]}